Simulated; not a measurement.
{"formula": "Fr2LiSbAt6", "space_group": "Fm-3m", "property": "Bader charges", "method": {"name": "r²SCAN+rVV10, with Bader's analysis of the density", "program": "our DFT code", "known_error": "In our tests on over 100 crystals, our DFT code's and VASP's mean charges of an element differed by 0.01 e in the median, and by about 0.3 e at most, in perchlorates, where our DFT code's match a calculation with all the electrons."}, "notes": ["A Bader charge is not an oxidation state: in a salt it's usually smaller, and in an alloy it also counts how the atoms share the space.", "Our own script averages the atoms' charges, and gives any maximum of the density on a bond between two like atoms of a non-metal or metalloid to those atoms.", "The values leave out spin–orbit coupling.", "The remaining notes are on the crystal's structure and ground state.", "Nearly all the compounds of At and Fr from which the hull is built are copies of like elements' compounds, so a missing competing phase is likelier than usual.", "Spin–orbit coupling, left out unless a result names it, is strong in At. In our r²SCAN tests it raised four astatides' formation energies by 0.2 eV per At atom, lowered KAtF₄'s by as much, and narrowed the astatides' gaps by up to 0.9 eV.", "The gap in r²SCAN+rVV10 is typically 20 to 30% too narrow, by our tests.", "With spin–orbit coupling a gap in r²SCAN+rVV10 is usually too narrow, so it needn't be nearer the real one than the gap without."], "values": {"mean_charges_e": {"Fr": 0.83, "Li": 0.9, "Sb": 0.86, "At": -0.57}, "mean_basin_volumes_Å3": {"Fr": 47.6, "Li": 4.2, "Sb": 24.3, "At": 55.3}}, "structure": {"cell": {"a": 12.215}, "sites": [["Fr", "8c", 0.25, 0.25, 0.25], ["Li", "4a", 0, 0, 0], ["Sb", "4b", 0.5, 0.5, 0.5], ["At", "24e", 0.2472, 0, 0]], "relaxed_in": "r²SCAN+rVV10", "starting_structure": "a guess, made by putting other elements into another crystal's structure, with its cell estimated from like compounds, by learned potentials and a fit to DFT's volumes"}, "ground_state": {"method": "r²SCAN+rVV10", "program": "our DFT code", "energy_above_hull_meV_per_atom": 35, "magnetic_order": "none"}, "run_times": {"this_property": ["Our DFT code, r²SCAN+rVV10 single point with Bader charges (10 atoms, 5×5×5 k-mesh): 40 s on 4 vCPUs (Intel Xeon)."]}}